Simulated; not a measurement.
{"formula": "BaVOF5", "space_group": "Pbcm", "property": "phonon spectrum", "method": {"name": "harmonic phonons by finite displacements in r²SCAN", "program": "Our DFT code for the forces and phonopy 4.13 for the interpolation, with our own scripts for the force constants and sums", "known_error": "In our tests of r²SCAN, 11 of 136 crystals with a measured structure had an imaginary mode, and in 7 crystals whose lowest mode was at 20i to 73i cm⁻¹, VASP's lay within 9 cm⁻¹ of it."}, "notes": ["The LO–TO splitting is from Born charges and ε∞ found by perturbation theory in our DFT code with r²SCAN.", "The optical frequencies at Γ are without the shift of the longitudinal modes.", "The zone's boundary is listed only where a wave doubles the cell.", "A negative frequency is an imaginary one.", "Wavevectors q are in the reciprocal axes of the conventional cell.", "The remaining notes are on the crystal's structure and ground state.", "In our tests on thirteen oxides of pentavalent V, the gap in r²SCAN was from 13% narrower than the measured one to 30% wider, and more often wider."], "caution": "Some of these results are doubtful; see the notes after them.", "structure": {"cell": {"a": 4.912, "b": 9.935, "c": 9.81}, "sites": [["Ba", "4c", -0.0149, 0.25, 0], ["V", "4d", 0.4073, 0.5506, 0.25], ["O", "4d", 0.3494, 0.9476, 0.25], ["F", "4d", 0.0769, 0.6843, 0.25], ["F", "8e", 0.1979, 0.0268, 0.6157], ["F", "8e", 0.4728, 0.1683, 0.1179]], "relaxed_in": "r²SCAN", "starting_structure": "a guess, made by putting other elements into another crystal's structure, and relaxing or resizing it with learned potentials"}, "values": {"has_imaginary_modes": null, "highest_frequency_cm-1": 1086, "optical_frequencies_at_gamma_cm-1": [20, 36, 41, 44, 47, 48, 54, 59, 65, 70, 71, 73, 75, 78, 79, 83, 90, 91, 94, 99, 102, 106, 113, 114, 117, 118, 127, 138, 145, 149, 153, 157, 157, 180, 184, 186, 188, 218, 219, 224, 227, 249, 251, 253, 256, 278, 278, 278, 279, 283, 290, 294, 300, 302, 302, 305, 312, 321, 322, 332, 335, 335, 336, 336, 336, 350, 351, 351, 352, 352, 356, 385, 386, 451, 452, 470, 492, 541, 550, 556, 556, 566, 585, 585, 595, 598, 599, 626, 670, 1046, 1047, 1057, 1067], "highest_longitudinal_frequency_at_gamma_cm-1": 1086, "frequencies_at_zone_boundary_cm-1": {"q = (1/2, 0, 0)": [-8, 34, 45, 48, 50, 54, 54, 60, 68, 70, 70, 71, 73, 76, 83, 85, 85, 88, 90, 93, 95, 99, 103, 104, 105, 115, 117, 130, 131, 132, 132, 133, 140, 140, 149, 151, 167, 170, 172, 183, 217, 220, 228, 232, 239, 241, 245, 246, 274, 280, 285, 294, 294, 294, 297, 299, 306, 309, 322, 324, 326, 326, 327, 332, 338, 338, 338, 339, 344, 346, 347, 356, 357, 361, 391, 395, 446, 459, 461, 497, 548, 552, 556, 561, 563, 575, 595, 599, 601, 601, 602, 625, 1053, 1055, 1064, 1076], "q = (0, 0, 1/2)": [17, 17, 23, 23, 46, 46, 48, 48, 56, 56, 63, 63, 76, 76, 76, 76, 77, 77, 83, 83, 105, 105, 108, 108, 110, 110, 110, 110, 118, 118, 128, 128, 149, 149, 173, 173, 183, 183, 185, 185, 222, 222, 224, 224, 252, 252, 253, 253, 278, 278, 280, 280, 286, 286, 295, 295, 302, 302, 304, 304, 328, 328, 332, 332, 335, 335, 336, 336, 351, 351, 351, 351, 374, 374, 382, 382, 460, 460, 472, 472, 549, 549, 558, 558, 586, 586, 597, 597, 615, 615, 669, 669, 1047, 1047, 1062, 1062], "q = (0, 1/2, 0)": [21, 21, 23, 23, 37, 37, 51, 51, 56, 56, 67, 67, 70, 70, 72, 72, 74, 74, 82, 82, 96, 96, 99, 99, 114, 114, 114, 114, 128, 128, 144, 144, 157, 157, 157, 157, 183, 183, 188, 188, 218, 218, 226, 226, 251, 251, 254, 254, 276, 276, 280, 280, 292, 292, 301, 301, 303, 303, 311, 311, 321, 321, 334, 334, 335, 335, 337, 337, 351, 351, 351, 351, 354, 354, 385, 385, 455, 455, 475, 475, 553, 553, 556, 556, 588, 588, 599, 599, 623, 623, 635, 635, 1052, 1052, 1066, 1066], "q = (0, 1/2, 1/2)": [29, 29, 29, 29, 43, 43, 43, 43, 52, 52, 52, 52, 71, 71, 71, 71, 93, 93, 93, 93, 104, 104, 104, 104, 114, 114, 114, 114, 122, 122, 122, 122, 158, 158, 158, 158, 184, 184, 184, 184, 222, 222, 222, 222, 252, 252, 252, 252, 278, 278, 278, 278, 293, 293, 293, 293, 305, 305, 305, 305, 330, 330, 330, 330, 335, 335, 335, 335, 351, 351, 351, 351, 376, 376, 376, 376, 468, 468, 468, 468, 553, 553, 553, 553, 595, 595, 595, 595, 633, 633, 633, 633, 1057, 1057, 1057, 1057], "q = (1/2, 1/2, 0)": [33, 33, 40, 40, 48, 48, 59, 59, 66, 66, 68, 68, 77, 77, 85, 85, 87, 87, 96, 96, 101, 101, 105, 105, 107, 107, 118, 118, 130, 130, 133, 133, 140, 140, 150, 150, 170, 170, 175, 175, 218, 218, 231, 231, 239, 239, 246, 246, 276, 276, 290, 290, 293, 293, 299, 299, 312, 312, 318, 318, 324, 324, 331, 331, 339, 339, 339, 339, 346, 346, 352, 352, 356, 356, 393, 393, 452, 452, 478, 478, 546, 546, 567, 567, 585, 585, 589, 589, 598, 598, 610, 610, 1059, 1059, 1066, 1066], "q = (1/2, 1/2, 1/2)": [40, 40, 40, 40, 50, 50, 50, 50, 76, 76, 76, 76, 82, 82, 82, 82, 89, 89, 89, 89, 101, 101, 101, 101, 116, 116, 116, 116, 129, 129, 129, 129, 144, 144, 144, 144, 172, 172, 172, 172, 225, 225, 225, 225, 242, 242, 242, 242, 283, 283, 283, 283, 294, 294, 294, 294, 314, 314, 314, 314, 332, 332, 332, 332, 335, 335, 335, 335, 346, 346, 346, 346, 381, 381, 381, 381, 464, 464, 464, 464, 557, 557, 557, 557, 587, 587, 587, 587, 604, 604, 604, 604, 1062, 1062, 1062, 1062], "q = (1/2, 0, 1/2)": [41, 41, 45, 45, 50, 50, 53, 53, 66, 66, 72, 72, 79, 79, 84, 84, 90, 90, 93, 93, 97, 97, 105, 105, 114, 114, 118, 118, 126, 126, 132, 132, 141, 141, 146, 146, 168, 168, 178, 178, 224, 224, 225, 225, 242, 242, 242, 242, 283, 283, 283, 283, 295, 295, 295, 295, 306, 306, 325, 325, 328, 328, 333, 333, 334, 334, 334, 334, 346, 346, 346, 346, 378, 378, 384, 384, 462, 462, 464, 464, 547, 547, 566, 566, 587, 587, 590, 590, 602, 602, 606, 606, 1054, 1054, 1070, 1070]}, "dispersion_cm-1": {"(ζ, 0, 0)": {"ζ = 0": [0, 0, 0, 20, 36, 41, 44, 47, 48, 54, 59, 65, 70, 71, 73, 75, 79, "…", 670, 1046, 1047, 1057, 1086], "ζ = 1/4*": [6, 23, 32, 34, 49, 50, 55, 56, 62, 66, 68, 71, 72, 75, 75, "…", 643, 1050, 1052, 1061, 1080], "ζ = 1/2": [-8, 34, 45, 48, 50, 54, 54, 60, 68, 70, 70, 71, 73, 76, 83, "…", 625, 1053, 1055, 1064, 1076]}, "(0, ζ, 0)": {"ζ = 0": [0, 0, 0, 20, 36, 41, 44, 47, 51, 54, 59, 65, 70, 71, 73, 75, 78, "…", 670, 1046, 1057, 1065, 1067], "ζ = 1/4*": [11, 13, 25, 27, 31, 38, 41, 51, 53, 59, 61, 64, 70, 71, 73, "…", 660, 1048, 1056, 1065, 1067], "ζ = 1/2": [21, 21, 23, 23, 37, 37, 51, 51, 56, 56, 67, 67, 69, 69, 72, 72, 74, 74, 82, 82, 96, 96, 99, 99, 114, 114, 114, 114, 128, 128, "…", 599, 599, 623, 623, 635, 635, 1052, 1052, 1066, 1066]}, "(0, 0, ζ)": {"ζ = 0": [0, 0, 0, 36, 41, 41, 44, 47, 48, 54, 59, 65, 70, 71, 73, 78, 79, "…", 670, 1046, 1047, 1057, 1067], "ζ = 1/4*": [8, 15, 26, 32, 39, 43, 47, 52, 53, 54, 60, 65, 68, 72, 73, "…", 669, 1046, 1047, 1058, 1065], "ζ = 1/2": [17, 17, 23, 23, 46, 46, 48, 48, 57, 57, 63, 63, 76, 76, 76, 76, 77, 77, 83, 83, 105, 105, 108, 108, 110, 110, 111, 111, 118, 118, "…", 597, 597, 615, 615, 669, 669, 1047, 1047, 1062, 1062]}}, "density_of_states": {"bin_width_cm-1": 100, "percent_of_modes": [23, 19, 16, 21, 4, 9, 4, 0, 0, 0, 4], "percent_imaginary": "<0.1"}, "mean_frequency_cm-1": null, "zero_point_energy_meV_per_atom": null, "vibrational_entropy_J_per_K_mol_atoms": null, "isochoric_heat_capacity_J_per_K_mol_atoms": null}, "ground_state": {"method": "r²SCAN", "program": "our DFT code", "energy_above_hull_meV_per_atom": 0, "magnetic_order": "none"}, "notes_on_the_results": {"notes": ["The force constants are from frozen waves at 8 distinct wavevectors, on a superlattice that is at least 9 Å across. One more wave was calculated, where the interpolation was imaginary.", "It isn't settled whether any mode is imaginary. The lowest calculated mode is 11i cm⁻¹ at q = (2/5, 0, 0). That mode's stiffness is within the calculation's noise of zero. It has 40% of its kinetic energy on F, 31% on O, 17% on V and 12% on Ba. O moves furthest.", "The sums over the modes don't count as values, since they need every mode to be real, which is in doubt. With every imaginary mode taken as a real one of the same size, the sums over the zone give a mean frequency of 292 cm⁻¹, a zero-point energy of 54.4 meV per atom, and at 298 K an entropy of 27.4 and a heat capacity of 20.5 J/(K·mol of atoms). The lowest gap in the spectrum runs from 192 to 217 cm⁻¹.", "The dispersion's lines are in the reciprocal axes of the conventional cell, and run from Γ up to the wave that doubles the primitive cell. A point with * is interpolated, which is least sure for the lowest branches, and can make a real mode imaginary. At ζ = 0 the longitudinal modes have their shift for that direction. On a superlattice under 10 Å across, a low mode with * can be off by half or more, as one was in our test of HfVGe. Here the interpolation may well make the lowest modes too soft. Only the lowest and the highest modes are listed, and … stands for the rest."]}, "run_times": {"this_property": ["Our DFT code, r²SCAN single point, 2 runs (32 atoms): 31 s (32 k-points) and 35 s (40 k-points) on 4 vCPUs (AMD EPYC).", "Our DFT code, r²SCAN single point, 132 runs: from 9 s (32 atoms, 32 k-points) to 98 s (160 atoms, 8 k-points) on 16 vCPUs (AMD EPYC), summing to 63 min.", "Our DFT code, r²SCAN DFPT permittivity and Born charges with their ground state (32 atoms, 24 k-points, further k-points of its own for the field's response): 31 s on 16 vCPUs (AMD EPYC).", "phonopy, phonon spectrum and thermal properties from given force constants (32 atoms): 7 s on 4 vCPUs (AMD EPYC).", "phonopy, phonon density of states from given force constants (32 atoms): 2 s on 4 vCPUs (AMD EPYC).", "phonopy, phonon dispersion from given force constants (32 atoms): 2 s on 4 vCPUs (AMD EPYC).", "Together these used 17 vCPU-hours."]}}